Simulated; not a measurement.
{"formula": "GaGe3Cl7", "space_group": "C2/m", "property": "band gap", "method": {"name": "HSE06, without phonons or spin–orbit coupling, but for the values that name the coupling", "program": "dft", "known_error": "In our tests on 31 oxides and halides of Zn, Cd, Ga, In, Ge, Sn or Sb, HSE06's gap was nearly always narrower than the measured one, by 0.55 eV on average."}, "notes": ["HSE06's band edges were sought on its k-mesh, at points where the ground state's bands lie at or near their edges, and where its own levels pointed to a narrower gap. So a place that symmetry doesn't fix is usually taken from those bands, and is only rough.", "Coordinates of k are in the reciprocal axes of the conventional cell."], "values": {"band_gap_eV": 3.01, "gap_type": "indirect", "valence_top_at": "near k = (0, 0.8, 0)", "conduction_bottom_at": "near k = (0, 0.39, 0.5)", "least_direct_gap_eV": 3.23, "least_direct_gap_at": "zone-boundary point k = (0.5, 0.5, 0)", "band_gap_with_spin_orbit_eV": 3.01}, "structure": {"cell": {"a": 8.596, "b": 9.803, "c": 6.487, "beta": 106.43}, "sites": [["Ga", "2a", 0, 0, 0], ["Ge", "2b", 0, 0.5, 0], ["Ge", "4h", 0, 0.2743, 0.5], ["Cl", "2c", 0, 0, 0.5], ["Cl", "4i", 0.3422, 0, 0.2932], ["Cl", "8j", 0.1737, 0.2978, 0.2215]], "relaxed_in": "r²SCAN+rVV10", "starting_structure": "a guess, made by putting other elements into a known structure and scaling its cell"}, "ground_state": {"method": "r²SCAN+rVV10", "program": "dft", "energy_above_hull_meV_per_atom": 217, "band_gap_eV": 2.39, "magnetic_order": "none"}, "notes_on_the_results": {"notes": ["Spin–orbit coupling doesn't change the gap in r²SCAN on this structure, and so is taken not to change HSE06's."]}, "run_times": {"this_property": ["HSE06 single point with band energies (11 atoms, 48 k-points, bands at 6 k-points): 29 s on 16 vCPUs (Intel Xeon).", "r²SCAN single point, 2 runs (11 atoms): 7 s (40 k-points) and 14 s (160 k-points) on 4 vCPUs (Intel Xeon).", "r²SCAN single point with band energies (11 atoms, 40 k-points, bands at 91 k-points): 7 s on 16 vCPUs (Intel Xeon).", "r²SCAN single point with band energies (11 atoms, 40 k-points, bands at 38 k-points): 18 s on 4 vCPUs (Intel Xeon).", "r²SCAN+SOC single point with band energies (11 atoms, 40 k-points, with a search for the band edges over many further k-points): 13 s on 16 vCPUs (Intel Xeon).", "Together these used 16 vCPU-minutes.", "Of these, the runs added for a study of the band edges with spin–orbit coupling (methods run: r²SCAN, r²SCAN+SOC) used 7.9 vCPU-minutes.", "A calculation may also rest on runs that weren't added for it."]}}